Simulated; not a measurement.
{"film": "amorphous In–Ga–Zn oxide (In:Ga:Zn = 4:2:3)", "defect": "one added O", "series": "Added O atoms in amorphous In–Ga–Zn oxide (In:Ga:Zn = 4:2:3), from site to site", "method": "Plane-wave PAW DFT in our DFT code, at the one k-point (¼, ¼, ¼) and at the film's own fixed lattice. r²SCAN found the structures, with the middle of a smooth cutoff at 330 eV in the searches and then at 540 eV. HSE06, DD-PBE0 and HISS are single points at those structures, at 510 eV. DD-PBE0 has 1/ε∞ = 0.267 of exact exchange, by the film's calculated ε∞, and HISS is a double range-separated hybrid. An even number of electrons was relaxed without spin, and then tested for a lower magnetic state in r²SCAN, but in the hybrids only at a peroxide's saddles with a narrow gap. \"HSE06, relaxed\" is no single point, but has each structure converged again in HSE06. At each charge DFT relaxed starting structures about the site. Where a first round of those gave a form of the wanted sort, with an even number of electrons, a learned potential proposed more. The lowest form of that sort was taken, which needn't be the lowest in the cell. Where hops were searched, it then settled, step by step, into any lower minimum that it reaches with its charge kept, either over less than 0.2 eV or, if that minimum is no hop away, by a way no higher than its lowest hop. The film wasn't annealed about it. At −2 the added O is an oxide ion like the rest, and is taken to be the one that is left over when all O are matched to the perfect film's sites by the least movement. At 0 two O are bonded, as a peroxide. The first starts lay within about 3.5 Å of the chosen O, and were followed wherever they relaxed to. The charge −1, which has one hole within 4.2 Å of the added O, was searched from their forms. A single hole counts as trapped if two atoms have at least 0.45 of its spin in r²SCAN, by Hirshfeld's moments. r²SCAN tends to spread a hole, and to distort the film too little about it. It may find none where a hybrid would, and the hybrids' single points may bind one too weakly. That, or a missed form, would make the correlation energy U too low. So a hole was also relaxed in HSE06 directly, with the metals pushed back from one O near the defect, and the spin set there. It began from r²SCAN's lowest minimum, or from the form with no hole, and r²SCAN's starts may include its result. In \"HSE06, relaxed\", levels and comparisons between sites take the lower of the two forms, unless that hole went over 4.2 Å away. Where it's over 0.1 eV the lower, those comparisons leave out the other methods' values that involve this charge, as a film's means always do. They leave out those values in every method where HSE06's hole didn't stay at the defect, and r²SCAN's lies over 0.2 eV above one that spread or went elsewhere. A hop moves the defect by over 1.5 Å, or changes which anions are bonded to each other. It keeps its charge all the way, and in r²SCAN has a barrier back of at least 0.15 eV. Ways on which the charge leaves for a band weren't aimed at, and don't count. An oxide ion often moves by pushing on the next, so any O within 3 Å of it may make that move. But where the spare's own place moves no more than 1.5 Å, it's called a rearrangement, and isn't ranked among the ion's hops. A peroxide's paths were searched without spin, so a lower one on which its two holes part would be missed. A hop's barrier is r²SCAN's highest saddle over the start, with no zero-point energy or correction for images. Where it has several, those within 0.1 eV of that one were tested too, and some lower ones, as where its prefactor is large. So was every saddle at which a peroxide's bond is over 1.6 Å long, or shared with a third O, as the hybrids raise those. Its rate adds the waiting time over any of them that lengthens the wait by a quarter or more in some method. An untested one may still be the slowest. A rate is along that one way, and counts no time in any minimum but the start. A hop's end may fall further. A single hop may be undone, so these aren't the activation energies of diffusion. Climbing-image nudged elastic bands (NEBs) ran towards the likeliest neighbouring minima. A saddle was sought at each hump, and any that converged was relaxed down both sides, until saddles, or NEBs with no hump, joined the two ends, or a few rounds had run. The lowest hops found are given, with each sort of end in turn. Rates are from harmonic transition-state theory with quantum modes and no thermal expansion, times Skodje and Truhlar's tunnelling factor for a parabolic barrier. A prefactor is one saddle's rate divided by exp(−barrier/kT), so it includes the zero-point energy, which the barrier leaves out. Every method's rate has r²SCAN's prefactor, in which any other mode within 15 cm⁻¹ of zero counts as 15. The modes are the whole cell's, at the lower cutoff. Structures and charges are r²SCAN's. A way that was still unjoined after a few rounds of NEBs was dropped, unless those put it under every joined hop, in which case more were run. In, Ga and Zn count as bonded to O, F or N within 2.65, 2.35 and 2.5 Å, and to Cl within 0.35 more. Two anions are bonded within 2.1 Å, or 2.3 with Cl. A metal's count of O leaves out an added O₂. Its bond to O is broken or made if it passes that length by 0.15 Å on both sides.", "film's_making": "The film is modelled by 6 cubic, periodic and stoichiometric cells of 168 atoms, with no surface and no hydrogen of their own. A learned potential cooled each from a melt, at 10 K/ps from 1,900 to 700 K, at no pressure. 2 more of this film's cells were dropped for beginning to crystallise. r²SCAN relaxed the cells to zero pressure, though a cube keeps a shear stress of about 1 GPa, and aged them: it put a vacancy (neutral, and +2) or a proton at each O, or a hydride beside each metal atom, relaxed, undid that and relaxed again, and kept any form that was over 0.04 eV lower with no O–O or metal–metal bond. A wider search can still find lower ones. A sputtered or ALD film isn't made so, and its structure may differ.", "known_errors": "At 14 sites of seven such defects in two compositions, r²SCAN's search was repeated with about twice the starts and paths. Two, of F and Cl in an O's place, found lower starts and hadn't ended. Of the others' 14 lowest barriers, eight stayed within 0.05 eV, and six fell, by 3 to 23%, so a lower hop is often missed. Converged again in cells four times as large, in r²SCAN at the lower cutoff, 13 barriers moved by 0.06 eV (root mean square; 4% of their mean), and one of them by about 20%. Another, which moves 26 atoms, didn't converge there. At the same structures, 94 r²SCAN barriers, none of them O₂'s, differed in VASP by 0.05 eV (root mean square; 4% of their mean), and the oxide ion's by 9%. Against the RPA at the same structures, 131 barriers of F, Cl, N₂ and the oxide ion differed by 8% in r²SCAN, 4% in HSE06, 5% in DD-PBE0 and 14% in HISS (root mean squares, over their mean of 1.3 eV). But 31 of a peroxide were on average 5% under the RPA's in r²SCAN, and 28% over it in HSE06, 33% in DD-PBE0 and 55% in HISS. These defects' prefactors weren't tested, and nor was the harmonic approximation.", "lab_check": "We know of no measured barrier or rate that is surely this defect's, so these values are unchecked.", "cell": {"atoms": "In32 Ga16 Zn24 O96", "side_Å": 12.91, "film's_density_g/cm³": 6.04}, "site": "cell 5, site 96, an O that was chosen at random, apart from its cell's others", "charges": [{"charge": "−2", "start": {"it_is": "an oxide ion", "its_anions": [{"atom": "O", "its_metals_(and_how_many_O_each_has)": "Ga at 1.81 Å (4 O), Zn at 1.90 Å (4 O), In at 2.12 Å (5 O)", "Bader_charge_e": -1.28}]}, "other_charges'_lowest_forms,_with_electrons_at_the_conduction_edge": {"0": {"away_Å": 6.1, "over_this_start,_with_that_move_but_no_barrier_eV": {"r²SCAN": 0.71, "HSE06": 1.09, "DD-PBE0": 1.85, "HISS": 2.11, "HSE06, relaxed": 1.13}}, "−1": {"away_Å": 0.1, "over_this_start,_with_that_move_but_no_barrier_eV": {"r²SCAN": 0.81, "HSE06": 1.3, "DD-PBE0": 1.7, "HISS": 1.9, "HSE06, relaxed": 1.26}}}, "search": "22 relaxations at neighbouring places, 19 NEBs and 16 saddles, some of which may be the same", "hops": [{"hop": "the spare oxide ion moves on", "the_spare's_place_moves,_whichever_O_takes_it,_by_Å": 3.26, "saddles_on_the_way": 2, "film's_change": {"furthest_move": "O by 2.18 Å", "move_over_0.5_Å": "6 O and 1 Zn", "bonds_broken": "3 In–O and 1 Zn–O", "bonds_made": "3 In–O and 4 Zn–O"}, "saddle": {"its_unstable_mode_moves_most": "O", "moving_O's_metals": "Ga at 1.80 Å (4 O), Zn at 1.90 Å (4 O), Zn at 2.14 Å (5 O), In at 2.60 Å (6 O)", "atoms_within_3.5_Å_of_the_moving_O_xyz": "O 0.00 0.00 0.00; Ga 1.58 0.52 -0.70; Zn -1.45 1.15 -0.42; Zn -0.59 -1.55 -1.35; O 2.42 -0.26 0.75; In 0.96 0.33 2.40; O -1.88 -0.18 -1.81; O -1.09 0.70 2.66; O 0.39 -2.96 -0.35; Zn 1.91 -2.24 0.79; O 1.67 2.30 -1.16; O -0.72 3.01 0.52; O 1.01 -1.71 2.44; O 2.33 -0.21 -2.19; O -3.08 1.39 0.64", "imaginary_wavenumber_cm⁻¹": 56}, "end": {"it_is": "an oxide ion", "its_anions": [{"atom": "O", "its_metals_(and_how_many_O_each_has)": "Zn at 1.91 Å (4 O), Zn at 1.93 Å (4 O), Zn at 2.02 Å (4 O), Zn at 2.17 Å (5 O)", "Bader_charge_e": -1.25}]}, "end_over_the_start_eV": {"r²SCAN": -0.09, "HSE06": -0.04, "DD-PBE0": -0.03, "HISS": 0.08, "HSE06, relaxed": -0.05}, "barrier_eV": {"r²SCAN": 0.21, "HSE06": 0.24, "DD-PBE0": 0.25, "HISS": 0.3, "HSE06, relaxed": 0.24}, "barrier's_range_across_methods": {"eV": 0.09, "percent_of_their_mean": 37}, "zero-point_change_eV": -0.04, "rates": {"100 °C": {"prefactor_THz": 130.0, "log10_of_the_rate_per_second": {"r²SCAN": 11.3, "HSE06": 10.8, "DD-PBE0": 10.7, "HISS": 10.0, "HSE06, relaxed": 10.9}, "range_in_decades": 1.2}, "250 °C": {"prefactor_THz": 120.0, "log10_of_the_rate_per_second": {"r²SCAN": 12.0, "HSE06": 11.7, "DD-PBE0": 11.7, "HISS": 11.2, "HSE06, relaxed": 11.8}, "range_in_decades": 0.9}, "400 °C": {"prefactor_THz": 120.0, "log10_of_the_rate_per_second": {"r²SCAN": 12.5, "HSE06": 12.3, "DD-PBE0": 12.2, "HISS": 11.8, "HSE06, relaxed": 12.3}, "range_in_decades": 0.7}}}, {"hop": "the spare oxide ion moves on", "the_spare's_place_moves,_whichever_O_takes_it,_by_Å": 3.88, "saddles_on_the_way": 3, "film's_change": {"furthest_move": "O by 1.70 Å", "move_over_0.5_Å": "4 O, 1 Zn and 1 Ga", "bonds_broken": "3 Zn–O", "bonds_made": "1 In–O and 3 Zn–O"}, "saddle": {"its_unstable_mode_moves_most": "O", "moving_O's_metals": "Ga at 1.78 Å (4 O), Zn at 2.01 Å (5 O), In at 2.12 Å (5 O)", "atoms_within_3.5_Å_of_the_moving_O_xyz": "O 0.00 0.00 0.00; Ga 0.49 0.75 -1.54; Zn 0.51 -1.94 0.12; In -0.26 0.51 2.04; O 0.01 -1.56 2.01; O 2.42 0.68 -1.09; Zn 2.65 0.18 0.77; O 0.86 -0.38 -2.88; O 0.51 2.49 1.72; O -0.87 -2.77 -1.06; O -1.99 0.36 -2.40; O -2.33 0.77 2.03; O 0.47 2.50 -1.97; Zn -1.72 -1.55 -2.38; O 1.90 -2.48 -1.26; Zn -2.72 1.75 -1.31", "imaginary_wavenumber_cm⁻¹": 79}, "end": {"it_is": "an oxide ion", "its_anions": [{"atom": "O", "its_metals_(and_how_many_O_each_has)": "Ga at 1.95 Å (4 O), Zn at 2.05 Å (5 O), In at 2.11 Å (6 O), In at 2.25 Å (6 O)", "Bader_charge_e": -1.32}]}, "end_over_the_start_eV": {"r²SCAN": 0.43, "HSE06": 0.48, "DD-PBE0": 0.5, "HISS": 0.67, "HSE06, relaxed": 0.48}, "barrier_eV": {"r²SCAN": 0.59, "HSE06": 0.66, "DD-PBE0": 0.67, "HISS": 0.84, "HSE06, relaxed": 0.65}, "barrier's_range_across_methods": {"eV": 0.24, "percent_of_their_mean": 36}, "zero-point_change_eV": -0.05, "rates": {"100 °C": {"prefactor_THz": 16.0, "log10_of_the_rate_per_second": {"r²SCAN": 5.2, "HSE06": 4.3, "DD-PBE0": 4.1, "HISS": 1.9, "HSE06, relaxed": 4.4}, "range_in_decades": 3.3}, "250 °C": {"prefactor_THz": 13.0, "log10_of_the_rate_per_second": {"r²SCAN": 7.4, "HSE06": 6.8, "DD-PBE0": 6.6, "HISS": 5.0, "HSE06, relaxed": 6.8}, "range_in_decades": 2.3}, "400 °C": {"prefactor_THz": 11.0, "log10_of_the_rate_per_second": {"r²SCAN": 8.6, "HSE06": 8.1, "DD-PBE0": 8.0, "HISS": 6.8, "HSE06, relaxed": 8.2}, "range_in_decades": 1.8}}}], "barriers_of_the_other_hops_that_were_found,_in_r²SCAN_at_the_lower_cutoff_eV": [1.16, 1.78, 1.96]}, {"charge": "0", "start": {"it_is": "a peroxide ion", "bonds": ["O–O at 1.474 Å"], "its_anions": [{"atom": "O", "its_metals_(and_how_many_O_each_has)": "Ga at 1.89 Å (4 O), Zn at 2.09 Å (5 O)", "Bader_charge_e": -0.7}, {"atom": "O", "its_metals_(and_how_many_O_each_has)": "Ga at 2.05 Å (5 O), Zn at 2.25 Å (4 O), In at 2.40 Å (7 O)", "Bader_charge_e": -0.71}]}, "other_charges'_lowest_forms,_with_electrons_at_the_conduction_edge": {"−1": {"away_Å": 6.0, "over_this_start,_with_that_move_but_no_barrier_eV": {"r²SCAN": 0.09, "HSE06": 0.21, "DD-PBE0": -0.15, "HISS": -0.21, "HSE06, relaxed": 0.13}}, "−2": {"away_Å": 6.1, "over_this_start,_with_that_move_but_no_barrier_eV": {"r²SCAN": -0.71, "HSE06": -1.09, "DD-PBE0": -1.85, "HISS": -2.11, "HSE06, relaxed": -1.13}}}, "search": "36 relaxations at neighbouring places, 15 NEBs and 20 saddles, some of which may be the same", "hops": [{"hop": "the O–O bond passes to another pair of O", "saddles_on_the_way": 1, "film's_change": {"furthest_move": "O by 1.32 Å", "move_over_0.5_Å": "1 O, 1 Zn and 1 In", "bonds_broken": "1 In–O and 3 Ga–O", "bonds_made": "2 In–O, 1 Ga–O and 1 Zn–O"}, "saddle": {"its_unstable_mode_moves_most": "O", "bonds": ["O–O at 1.917 Å", "O–O at 1.993 Å"], "its_anions": [{"atom": "O", "its_metals_(and_how_many_O_each_has)": "Ga at 2.00 Å (5 O), Zn at 2.06 Å (5 O), In at 2.22 Å (7 O), In at 2.51 Å (6 O)", "Bader_charge_e": -1.02}, {"atom": "O", "its_metals_(and_how_many_O_each_has)": "Ga at 1.85 Å (4 O), Ga at 1.93 Å (5 O), Zn at 2.05 Å (5 O)", "Bader_charge_e": -1.1}, {"atom": "O", "its_metals_(and_how_many_O_each_has)": "Zn at 2.12 Å (5 O), Ga at 2.15 Å (5 O), In at 2.30 Å (7 O)", "Bader_charge_e": -0.69}], "moving_O's_metals": "Zn at 2.12 Å (5 O), Ga at 2.15 Å (5 O), In at 2.30 Å (7 O)", "atoms_within_3.5_Å_of_the_moving_O_xyz": "O 0.00 0.00 0.00; O 0.99 -1.62 0.30; O -1.42 1.29 -0.53; Zn 1.96 0.13 0.81; Ga -0.63 0.36 -2.02; In -1.21 -1.96 0.18; O -0.56 -1.49 -2.12; O -0.96 -1.21 2.35; Ga 1.25 -2.31 -1.56; O 1.55 0.19 2.69; O 0.53 1.74 -2.60; In -0.56 0.74 3.06; O 2.17 -0.83 -2.23; O -0.48 2.53 2.04; O -3.02 -1.26 -0.58; O 3.00 1.43 -0.11; Ga -1.13 3.12 -0.57", "imaginary_wavenumber_cm⁻¹": 280}, "end": {"it_is": "a peroxide ion", "bonds": ["O–O at 1.522 Å"], "its_anions": [{"atom": "O", "its_metals_(and_how_many_O_each_has)": "Ga at 2.01 Å (5 O), In at 2.22 Å (7 O), In at 2.47 Å (6 O), Zn at 2.49 Å (5 O)", "Bader_charge_e": -0.79}, {"atom": "O", "its_metals_(and_how_many_O_each_has)": "Zn at 1.96 Å (5 O), In at 2.46 Å (7 O)", "Bader_charge_e": -0.68}]}, "end_over_the_start_eV": {"r²SCAN": 0.74, "HSE06": 0.7, "DD-PBE0": 0.69, "HISS": 0.6, "HSE06, relaxed": 0.71}, "barrier_eV": {"r²SCAN": 1.15, "HSE06": 1.49, "DD-PBE0": 1.53, "HISS": 1.74, "HSE06, relaxed": 1.5}, "barrier's_range_across_methods": {"eV": 0.59, "percent_of_their_mean": 40}, "zero-point_change_eV": -0.02, "rates": {"100 °C": {"prefactor_THz": 11.0, "log10_of_the_rate_per_second": {"r²SCAN": -2.5, "HSE06": -7.1, "DD-PBE0": -7.6, "HISS": -10.4, "HSE06, relaxed": -7.2}, "range_in_decades": 8.0}, "250 °C": {"prefactor_THz": 10.0, "log10_of_the_rate_per_second": {"r²SCAN": 1.9, "HSE06": -1.3, "DD-PBE0": -1.7, "HISS": -3.7, "HSE06, relaxed": -1.4}, "range_in_decades": 5.7}, "400 °C": {"prefactor_THz": 10.0, "log10_of_the_rate_per_second": {"r²SCAN": 4.4, "HSE06": 1.9, "DD-PBE0": 1.6, "HISS": 0.0, "HSE06, relaxed": 1.8}, "range_in_decades": 4.4}}}], "barriers_of_the_other_hops_that_were_found,_in_r²SCAN_at_the_lower_cutoff_eV": [1.19, 1.33, 1.51, 1.65, 1.81, 2.25, 2.35, 2.48], "notes": ["In r²SCAN, HSE06, DD-PBE0, HISS and relaxed HSE06, another charge's lowest form lies under the top of every hop that was found, so it may sooner change its charge in a film that has free electrons. Doing so in place may take more."]}], "note_on_the_runs": "A run of rough relaxations has up to four, with the time of all and the steps of the longest.", "run_times": ["rough r²SCAN relaxations of a search, in our DFT code, 15 runs (169 atoms): 420 to 2,607 s each on 4 vCPUs (AMD EPYC, Intel Xeon).", "rough r²SCAN bands, with their saddles and descents, in our DFT code, 34 runs (169 atoms): 192 to 5,260 s each on 4 vCPUs (AMD EPYC, Intel Xeon).", "r²SCAN saddle search and single point, in our DFT code, 3 runs (169 atoms): 215 to 845 s each on 8 vCPUs (AMD EPYC, Intel Xeon).", "single points in HSE06, DD-PBE0, HISS, with the search for lower states, in our DFT code, 4 runs (169 atoms): 42 to 55 s each on one H100.", "HSE06 saddle search and single point, in our DFT code (169 atoms): 41 s on one H100.", "r²SCAN relaxation and single point, in our DFT code, 3 runs (169 atoms): 159 to 265 s each on 8 vCPUs (AMD EPYC).", "HSE06 relaxation and single point, in our DFT code, 2 runs (169 atoms): 465 to 477 s each on 16 vCPUs (AMD EPYC).", "the whole cell's rough r²SCAN force constants, by finite differences, in our DFT code, 4 runs (169 atoms): 11,103 to 18,813 s each on 4 vCPUs (AMD EPYC, Intel Xeon).", "HSE06 saddle search and single point, in our DFT code, 2 runs (169 atoms): 1,060 to 1,696 s each on 16 vCPUs (Intel Xeon).", "single points in HSE06, DD-PBE0, HISS, with the search for lower states, in our DFT code, 2 runs (169 atoms): 1,175 to 1,620 s each on 16 vCPUs (Intel Xeon).", "HSE06 relaxation and single point, in our DFT code (169 atoms): 24 s on one H100.", "the whole cell's rough r²SCAN force constants, by finite differences, in our DFT code, 2 runs (169 atoms): 168 to 186 s each on one H100.", "single points in r²SCAN, HSE06, DD-PBE0, HISS, with the search for lower states, in our DFT code, 2 runs (169 atoms): 59 to 67 s each on one H100."]}